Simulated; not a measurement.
{"property": "segregation of a dopant, solute or vacancy to a planar fault", "host": "CdSe", "host_structure": "wurtzite", "fault": "I2 stacking fault on (0 0 0 1)", "guest": "interstitial Li, at a charge of +1", "series": ["Interstitials at the I2 stacking fault on (0 0 0 1) in wurtzite CdSe"], "definition": "A segregation energy is that of the cell with the guest at a site, less that with it at the reference, 12.0 Å from the fault's middle. A negative one means that the fault binds the guest. The cell has a uniform background of opposite charge, and no free carriers. The record is for this charge alone, which needn't be the stable one. The fault is polar: in r²SCAN an electron's potential energy steps by −0.051 eV across it, as the height rises towards the cation face. So a positive guest lies 0.051 eV higher anywhere above the fault, until free carriers screen the step. Its energies are shifted to count from the crystal on the other side, with the repeated cell's own field taken out. Every method takes r²SCAN's step, so they agree more than they otherwise would. ", "method": "r²SCAN in VASP 6.6.1, with plane waves and PAW, in a fixed periodic cell of 192 sites, in which the faults lie 28 Å apart and the guest 15.1 Å from its images. The learned potential PET-MAD, which knows no charge, relaxed 22 starts, in the empty spheres and bonds near the fault and far from it. r²SCAN relaxed every atom from 22 starts, among them the potential's lowest forms, shaken and without symmetry. It took the PAW files Se, Cd and Li_sv, and our own optimiser moved the atoms. Any Bader charges are critic2's, on VASP's grid, and any moments are within the PAW spheres. The plane waves had a cutoff of 520 eV, with Gaussian smearing of 0.01 eV, and energies are taken to zero width. The k-mesh was 2×2×1, shifted off Γ. Each final structure was run with and without spin, unless it had closed shells and a gap of over 0.4 eV, and the lower state kept. HSE06 and PBEsol repeated the main sites as single points on r²SCAN's structures, at 520 and 520 eV. The structures were scaled by 0.992 for PBEsol, which brings the pure host to that functional's own volume. HSE06 began from r²SCAN's spin, at the one k-point (¼, ¼, ¼) and with a coarser grid for the orbitals, and its energies add r²SCAN's change from those to its own mesh and grid. There is no spin–orbit coupling, and no vibration or temperature. Neighbours are listed out to 3.24 Å, or to 1.22 times the nearest one's distance if that is more. The clean fault's and the perfect crystal's values are from smaller cells, with their own meshes and cutoffs. VASP's warning BRMIX is harmless where it comes from starting a charged cell with neutral atoms' densities.", "known_errors": "No segregation energy has been checked against a measurement. Wider or longer cells moved ten guests' energies by 0.003 eV (3%) on average, and at most by 0.019. A search with about three times the starts, and harder shakes, changed one of 32 cases drawn at random by over 0.01 eV: an interstitial H, by 0.08. None of those guests had a lone pair. Any checks and tests that are quoted were made in another program, our DFT code, on like cells. On 33 cases in semiconductors, the two programs' segregation energies differed on average by 0.005 eV (2%) in r²SCAN and 0.004 (2%) in HSE06, and at most by 0.04 of 1.5 eV.", "segregation_energy_on_the_lowest_site_found_in_the_fault's_own_layers_eV": {"r2SCAN": -0.163, "HSE06": -0.178, "PBEsol": -0.115}, "agreement": "The methods agree on the sign. They span 0.063, or 41% of their mean size.", "sites": [{"height_ang": -1.33, "segregation_energy_eV": {"r2SCAN": -0.163, "HSE06": -0.178, "PBEsol": -0.115}, "r2SCAN": {"neighbours_ang": "4 Se at 2.598, 2 Cd at 3.191, 3 Cd at 3.196, 1 Cd at 3.203", "bader_charge_e": 0.9, "gap_on_a_mesh_that_misses_the_band_edges_eV": 1.65}}, {"height_ang": 1.33, "segregation_energy_eV": {"r2SCAN": 0.246}, "r2SCAN": {"neighbours_ang": "1 Cd at 2.905, 3 Cd at 2.915, 2 Se at 2.962, 1 Se at 2.967, 2 Se at 2.980, 1 Se at 2.984", "bader_charge_e": 0.9, "gap_on_a_mesh_that_misses_the_band_edges_eV": 1.63}}, {"height_ang": 2.22, "segregation_energy_eV": {"r2SCAN": -0.144}, "r2SCAN": {"neighbours_ang": "1 Se at 2.594, 3 Se at 2.600, 5 Cd at 3.195, 1 Cd at 3.201", "bader_charge_e": 0.9, "gap_on_a_mesh_that_misses_the_band_edges_eV": 1.64}}, {"height_ang": -2.22, "segregation_energy_eV": {"r2SCAN": 0.223}, "r2SCAN": {"neighbours_ang": "1 Cd at 2.891, 1 Cd at 2.910, 2 Cd at 2.923, 3 Se at 2.945, 3 Se at 2.999", "bader_charge_e": 0.9, "gap_on_a_mesh_that_misses_the_band_edges_eV": 1.65}}, {"height_ang": -4.96, "segregation_energy_eV": {"r2SCAN": 0.006}, "r2SCAN": {"neighbours_ang": "1 Se at 2.610, 1 Se at 2.617, 1 Se at 2.622, 1 Cd at 3.173, 1 Cd at 3.180, 1 Cd at 3.187, 1 Cd at 3.233, 2 Cd at 3.242", "bader_charge_e": 0.9, "gap_on_a_mesh_that_misses_the_band_edges_eV": 1.67}}, {"height_ang": 5.69, "segregation_energy_eV": {"r2SCAN": 0.054}, "r2SCAN": {"neighbours_ang": "2 Se at 2.609, 1 Se at 2.614, 2 Cd at 3.183, 1 Cd at 3.188, 2 Cd at 3.232, 1 Cd at 3.236", "bader_charge_e": 0.9, "gap_on_a_mesh_that_misses_the_band_edges_eV": 1.64}}, {"height_ang": -12.03, "role": "the reference", "stands_at_eV": 0.0, "r2SCAN": {"neighbours_ang": "3 Se at 2.612, 3 Cd at 3.186, 3 Cd at 3.235", "bader_charge_e": 0.9, "gap_on_a_mesh_that_misses_the_band_edges_eV": 1.7}}, {"height_ang": -12.28, "segregation_energy_eV": {"r2SCAN": 0.198}, "r2SCAN": {"neighbours_ang": "1 Se at 2.419, 1 Cd at 2.605, 1 Se at 2.629, 2 Se at 2.661, 1 Cd at 3.016, 2 Cd at 3.035", "bader_charge_e": 0.9, "gap_on_a_mesh_that_misses_the_band_edges_eV": 1.7}}, {"height_ang": 12.78, "segregation_energy_eV": {"r2SCAN": 0.052}, "r2SCAN": {"neighbours_ang": "2 Se at 2.607, 1 Se at 2.616, 2 Cd at 3.183, 1 Cd at 3.191, 1 Cd at 3.230, 2 Cd at 3.237", "bader_charge_e": 0.9, "gap_on_a_mesh_that_misses_the_band_edges_eV": 1.68}}], "clean_fault_r2SCAN": {"energy_mJ_per_m2": 1.7, "expansion_along_the_normal_ang": 0.0, "volume_for_each_site_ang3": 29.0}, "perfect_crystal_r2SCAN": {"space_group": "P6_3mc (186)", "unstrained_cell_to_which_the_indices_refer": {"a_ang": 4.347, "b_ang": 4.347, "c_ang": 7.089, "alpha": 90.0, "beta": 90.0, "gamma": 120.0}, "bulk_modulus_at_fixed_shape_and_sites_GPa": 52, "unstrained_gap_on_its_own_denser_mesh_eV": 1.08}, "structures_r2SCAN": {"about": "The atoms are those nearest the guest, in Å from it, with z along the fault's normal.", "cell_ang": [[13.04, -7.529, 0.0], [0.0, 15.057, 0.0], [-2.173, -1.255, 28.355]], "at_a_height_of_-1.33_ang": ["Li 0.000 0.000 0.000", "Se -2.120 1.228 0.860", "Se 0.003 -2.450 0.860", "Se 0.005 0.003 -2.598", "Se 2.124 1.226 0.859", "Cd -2.259 -1.304 1.836", "Cd 0.003 2.613 1.836", "Cd 2.264 -1.305 1.836", "Cd 0.007 -2.603 -1.856", "Cd -2.251 1.308 -1.856", "Cd 2.261 1.306 -1.855"], "at_the_reference": ["Li 0.000 0.000 0.000", "Se 2.114 1.221 0.927", "Se -0.002 -2.442 0.927", "Se -2.115 1.220 0.927", "Cd 2.283 1.318 -1.787", "Cd -0.001 -2.638 -1.787", "Cd -2.285 1.319 -1.786", "Cd 2.260 -1.306 1.910", "Cd -0.001 2.610 1.911", "Cd -2.264 -1.307 1.910", "Se -2.142 -1.236 -2.555", "Se -0.001 2.474 -2.555", "Se 2.142 -1.238 -2.555"]}, "run_times": ["r²SCAN relaxation of the perfect crystal, in VASP (4 atoms): 225 s on 16 vCPUs (AMD EPYC).", "r²SCAN relaxation of a fault, with single points of it and of the perfect crystal, in VASP, 2 runs (16 to 28 atoms): 248 to 739 s each on 32 vCPUs (AMD EPYC).", "a search of a guest's sites and forms on the learned potential PET-MAD (192 atoms): 184 s on 16 vCPUs (AMD EPYC).", "r²SCAN runs of the wide cell without a guest, in VASP, 2 runs (192 atoms): 2,806 to 6,526 s each on 32 vCPUs (AMD EPYC).", "r²SCAN relaxation and single point of a guest at one site, in VASP, 22 runs (193 atoms): 6,198 to 52,928 s each on 32 vCPUs (AMD EPYC, Intel Xeon).", "HSE06 single points on r²SCAN's structures, in VASP, 2 runs (193 atoms): 14,201 to 15,714 s each on 32 vCPUs (AMD EPYC, Intel Xeon).", "PBEsol search for the perfect crystal's volume, in VASP (4 atoms): 29 s on 16 vCPUs (Intel Xeon).", "PBEsol single points on r²SCAN's structures, in VASP, 2 runs (193 atoms): 1,073 to 1,467 s each on 32 vCPUs (AMD EPYC, Intel Xeon)."]}